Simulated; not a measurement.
{"series": "Core-level shifts of the host's atoms around a guest on a site of Ge next to Si on a site of Ge in quartz-type GeO₂", "what_changes": "the guest and the charge, and with them at times the shape or the kind of site", "about": "These values are gathered from the members' own records, and the series may have further members that aren't given here. A pair of members is compared in the methods that have both. The methods disagree on it if two put it in opposite orders, each by more than any stated margin, and it's otherwise too close to tell if one is within that margin. Signs are counted likewise. A percentage is null where the mean size is within the margin. Agreement between methods doesn't show that they're right.", "quantities": [{"quantity": "the O 1s shift of any O that is bonded to H, or else of the defect's own O, or else of the one whose bonds it changes most, or if our count of bonds finds none, of the one within 5.5 Å that has the largest initial-state shift, against its own site in the perfect crystal (or, if it's on none, the mean of the sites), in eV", "methods_and_checks": ["Each is a ΔSCF shift in VASP, with a whole core hole, on r²SCAN's structure in a cell of 126 sites, and is positive for a higher binding energy. A small v is a vacancy. This method missed its lab check: r²SCAN's shifts of hosts' atoms were a mean 56% off those measured for the same bonds at surfaces, at interfaces and in films, mostly too large at charged defects and too small at neutral ones, and its shifts of guests were 89% off. That of Si–H in silicon had the wrong sign, and no metal's line was checked."], "members": [{"member": "Al_Ge–Si_Ge(-1)", "note": "The O is on or near a site of its own, 1.6 Å from the nearest part of the defect, and has 1 Si at 1.59 Å and 1 Al at 1.74 Å.", "r²SCAN": -1.61, "HSE06": -1.69, "PBEsol": -1.59}, {"member": "Hf_Ge–Si_Ge(0)", "note": "The O is on or near a site of its own, 1.6 Å from the nearest part of the defect, and has 1 Si at 1.61 Å and 1 Hf at 1.94 Å.", "r²SCAN": -0.62, "HSE06": -0.66, "PBEsol": -0.61}, {"member": "Si_Ge–Si_Ge(0)", "note": "The O is on or near a site of its own, 1.6 Å from the nearest part of the defect, and has 2 Si at 1.62 to 1.63 Å.", "r²SCAN": 0.31, "HSE06": 0.26, "PBEsol": 0.28}], "agreement": {"margin": 0.1, "all methods": {"on_each_member's_sign": {"agree": 3, "disagree": 0}, "on_each_pair's_order": {"agree": 3, "disagree": 0}}, "HSE06 against r²SCAN": {"on_each_member's_sign": {"agree": 3, "disagree": 0}, "on_each_pair's_order": {"agree": 3, "disagree": 0}, "mean_difference": -0.0567, "mean_absolute_difference_as_percent_of_the_mean_size": 6.7, "mean_absolute_difference_in_changes_between_members_as_percent_of_their_mean_size": 2.1}, "PBEsol against r²SCAN": {"on_each_member's_sign": {"agree": 3, "disagree": 0}, "on_each_pair's_order": {"agree": 3, "disagree": 0}, "mean_difference": 0.0, "mean_absolute_difference_as_percent_of_the_mean_size": 2.4, "mean_absolute_difference_in_changes_between_members_as_percent_of_their_mean_size": 2.6}}}]}